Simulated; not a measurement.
{"series": "The (32-51) twin boundary in WC type crystals", "what_changes": "the crystal", "about": "These values are gathered from the members' own records, and the series may have further members that aren't given here. A pair of members is compared in the methods that have both. The methods disagree on it if two put it in opposite orders, each by more than any stated margin, and it's otherwise too close to tell if one is within that margin. Signs are counted likewise. A percentage is null where the mean size is within the margin. Agreement between methods doesn't show that they're right.", "quantities": [{"quantity": "the boundary's energy, in J/m²", "methods_and_checks": ["DFT at 0 K in the DFT code, on the lowest form that a search with potentials found, but for any that was set aside. r²SCAN relaxed it, and PBEsol and RPBE are single points, scaled to their own bulk volumes. The boundary has the crystal's own composition. The parted faces keep the boundary's repeat, with no larger reconstruction, and may keep part of the boundary. A larger repeat or a further search may find a weaker cut. Our energies of conducting compounds' boundaries have no lab check, as we found no usable measurement."], "members": [{"member": "MoP", "r²SCAN": 1.886, "PBEsol": 1.921, "RPBE": 1.692}, {"member": "TaN", "r²SCAN": 2.971, "PBEsol": 2.974, "RPBE": 2.548}, {"member": "WC", "note": "Few or none of the search's random starts led straight to this form, so a lower one may well exist.", "r²SCAN": 4.222, "PBEsol": 4.293, "RPBE": 3.864}], "agreement": {"margin": 0.02, "all methods": {"on_each_member's_sign": {"agree": 3, "disagree": 0}, "on_each_pair's_order": {"agree": 3, "disagree": 0}}, "PBEsol against r²SCAN": {"on_each_member's_sign": {"agree": 3, "disagree": 0}, "on_each_pair's_order": {"agree": 3, "disagree": 0}, "mean_difference": 0.0363, "mean_absolute_difference_as_percent_of_the_mean_size": 1.2, "mean_absolute_difference_in_changes_between_members_as_percent_of_their_mean_size": 2.9}, "RPBE against r²SCAN": {"on_each_member's_sign": {"agree": 3, "disagree": 0}, "on_each_pair's_order": {"agree": 3, "disagree": 0}, "mean_difference": -0.325, "mean_absolute_difference_as_percent_of_the_mean_size": 10.7, "mean_absolute_difference_in_changes_between_members_as_percent_of_their_mean_size": 9.8}}}, {"quantity": "the work of separation, in J/m²", "methods_and_checks": ["DFT at 0 K in the DFT code, on the lowest form that a search with potentials found, but for any that was set aside. r²SCAN relaxed it, and PBEsol and RPBE are single points, scaled to their own bulk volumes. The boundary has the crystal's own composition. The parted faces keep the boundary's repeat, with no larger reconstruction, and may keep part of the boundary. A larger repeat or a further search may find a weaker cut. Our energies of conducting compounds' boundaries have no lab check, as we found no usable measurement."], "members": [{"member": "MoP", "r²SCAN": 3.18, "PBEsol": 3.57, "RPBE": 2.65}, {"member": "TaN", "r²SCAN": 3.75, "PBEsol": 4.01, "RPBE": 2.84}, {"member": "WC", "note": "Few or none of the search's random starts led straight to this form, so a lower one may well exist.", "r²SCAN": 4.31, "PBEsol": 4.58, "RPBE": 3.58}], "agreement": {"margin": 0.04, "all methods": {"on_each_member's_sign": {"agree": 3, "disagree": 0}, "on_each_pair's_order": {"agree": 3, "disagree": 0}}, "PBEsol against r²SCAN": {"on_each_member's_sign": {"agree": 3, "disagree": 0}, "on_each_pair's_order": {"agree": 3, "disagree": 0}, "mean_difference": 0.307, "mean_absolute_difference_as_percent_of_the_mean_size": 8.2, "mean_absolute_difference_in_changes_between_members_as_percent_of_their_mean_size": 11.5}, "RPBE against r²SCAN": {"on_each_member's_sign": {"agree": 3, "disagree": 0}, "on_each_pair's_order": {"agree": 3, "disagree": 0}, "mean_difference": -0.723, "mean_absolute_difference_as_percent_of_the_mean_size": 19.3, "mean_absolute_difference_in_changes_between_members_as_percent_of_their_mean_size": 33.6}}}, {"quantity": "the excess volume, in Å³/Å²", "methods_and_checks": ["DFT at 0 K in the DFT code, on the lowest form that a search with potentials found, but for any that was set aside. r²SCAN relaxed it, and PBEsol and RPBE are single points, scaled to their own bulk volumes. The boundary has the crystal's own composition. The parted faces keep the boundary's repeat, with no larger reconstruction, and may keep part of the boundary. A larger repeat or a further search may find a weaker cut. Our energies of conducting compounds' boundaries have no lab check, as we found no usable measurement."], "members": [{"member": "MoP", "r²SCAN": 0.3}, {"member": "TaN", "r²SCAN": 0.42}, {"member": "WC", "note": "Few or none of the search's random starts led straight to this form, so a lower one may well exist.", "r²SCAN": 0.4}]}]}